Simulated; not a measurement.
{"formula": "Ba2Mg3Sn4", "space_group": "C2/m", "property": "Bader charges", "method": {"name": "r²SCAN, with Bader's analysis of the density", "program": "our DFT code", "known_error": "In our tests on over 100 crystals, our DFT code's and VASP's mean charges of an element differed by 0.01 e in the median, and by about 0.3 e at most, in perchlorates, where our DFT code's match a calculation with all the electrons."}, "notes": ["Sites are numbered by element in the order of the structure's list, and are given only where an element's atoms differ by 0.05 e or more.", "A Bader charge is not an oxidation state: in a salt it's usually smaller, and in an alloy it also counts how the atoms share the space.", "Our own script averages the atoms' charges, and gives any maximum of the density on a bond between two like atoms of a non-metal or metalloid to those atoms.", "Electrons between the atoms, as in an electride, count as an atom's unless the density has a maximum there.", "The values leave out spin–orbit coupling."], "values": {"mean_charges_e": {"Ba": 1.24, "Mg": 1.44, "Sn": -1.7}, "charges_of_unlike_sites_e": {"Sn1": -2.07, "Sn2": -2.11, "Sn3": -1.21, "Sn4": -1.4}, "mean_basin_volumes_Å3": {"Ba": 30.3, "Mg": 8.9, "Sn": 47.1}}, "structure": {"cell": {"a": 13.336, "b": 4.894, "c": 16.937, "beta": 94.18}, "sites": [["Ba", "4i", 0.056, 0, 0.3691], ["Ba", "4i", 0.1517, 0, 0.0968], ["Mg", "4i", 0.1106, 0, 0.8457], ["Mg", "4i", 0.2206, 0, 0.5701], ["Mg", "4i", 0.3297, 0, 0.3024], ["Sn", "4i", 0.2769, 0, 0.744], ["Sn", "4i", 0.3918, 0, 0.4724], ["Sn", "4i", 0.4176, 0, 0.0513], ["Sn", "4i", 0.492, 0, 0.7855]], "relaxed_in": "r²SCAN", "starting_structure": "a guess, made by putting other elements into another crystal's structure, and relaxing or resizing it with learned potentials"}, "ground_state": {"method": "r²SCAN", "program": "our DFT code", "energy_above_hull_meV_per_atom": 15, "magnetic_order": "none"}, "run_times": {"this_property": ["Our DFT code, r²SCAN single point with Bader charges (18 atoms, 160 k-points): 27 s on 16 vCPUs (AMD EPYC)."]}}